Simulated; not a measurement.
{"title": "P dissolved in ZrN, between its sites and at its vacancies", "series": ["Light impurities in ZrN, at N vacancies", "Light impurities in ZrN, at Zr vacancies", "Light impurities in ZrN, between the sites", "P in conducting nitrides, at vacancies", "P in conducting nitrides, between the sites"], "method": "Plane-wave PAW DFT in VASP 6.6.1, in a neutral periodic cell of the ideal crystal, of fixed size, with no spin–orbit coupling. The supercells have no spin, though PBEsol tested the guest's main structures for a moment. The learned potentials PET-OMat-S 1.0 and PET-MAD-S 1.6 proposed structures and shaped the optimiser's steps, and give none of the values. r²SCAN relaxed them with quicker settings: a coarse 2×2×2 k-mesh, a smearing of 0.2 eV, a cutoff of 400 eV, and softer PAW datasets, some with fewer semicore shells. Those also gave the guest's force constants, by central differences with the host held still. Its final energies are single points at 500 eV, with the recommended or harder datasets, on a 6×6×6 mesh in the coarse mesh's density (Harris's energy), extrapolated from a smearing of 0.1 eV to none. For those each structure was given any symmetry that it had within 0.1 Å, and stretched to those datasets' lattice, which was relaxed at 800 eV. r²SCAN+rVV10, PBEsol and RPBE gave single points at those structures on the coarse mesh, stretched to each one's own lattice (for r²SCAN+rVV10 only to first order, by the pressure), and take r²SCAN's correction for the mesh and its force constants. Each relaxed its own gases and elements.", "search": "Each potential relaxed the guest from starts all over the crystal and within 2.8 Å of each vacancy, and shook the lowest forms. Forms with a neighbour of another element in the vacancy, and the guest at that neighbour's site, were also sought. r²SCAN screened the unlike low ones by single points, and relaxed the likeliest. A lower form can be missed, and the guest meets no other defect or guest. Twenty random cases were searched again, harder and from another seed but with the same potentials. They gave no lower interstitial, and one trap that was 0.04 eV lower. ", "definitions": "A solution energy is that of putting one guest atom in the crystal, in the lowest form found, and is positive where that costs energy. It's static unless it has the zero-point energies, of the guest and the gas alone. At a vacancy the guest may take the empty site or lie beside it, and the removed atom joins its own pure element (N₂ gas; hexagonal close-packed Zr), so those energies are lower in a crystal that is poor in that element, and the sites are not for one equilibrium. A binding energy is that gained when an interstitial guest meets a vacancy that is already there. A solubility is the guests per host atom in equilibrium with 1 bar of each named gas, for an ideal gas and guests that don't meet. Above about −2 it only says how far the guest's activity must fall for the solution to be dilute, and any compound that the guest forms with the host would cap it. Values at a temperature count the guest's own harmonic vibrations and its equivalent places, but not the host's vibrations, expansion, melting or changes of phase, which can be worth a decade or two. A relaxation volume is the defect's swelling of the crystal at a fixed shape: the rise in the cell's pressure times its volume, over the bulk modulus for an even scaling of the perfect crystal. A free crystal's can differ much where the crystal is anisotropic or its atoms shift under pressure, and a small one even in sign. The strain energy is roughly what the even swelling would release, and hasn't been taken off.", "known_errors": "We found no sound measurement for this sort of guest and host, so these values are unchecked. In tests, a still finer mesh moved solution and binding energies by up to 0.07 eV (6%) in eight cases, harder datasets at 600 eV by up to 0.04 eV (1%) in six, and a self-consistent density moved five solution energies by up to 0.03 eV (1%). Seventeen metals' vacancies were within 3% of a second program's. The fine mesh's own correction can be 0.6 eV (20 to 60%), so the other methods, which borrow it, aren't wholly independent. The cell's size wasn't tested. Relaxation volumes come from the coarse mesh, and were up to 12% off for five interstitials, and probably about 20% for copper's vacancy, though one doubtful test gave 50%.", "host": {"name": "ZrN", "structure": "rock salt", "space_group": "Fm-3m (225)", "r²SCAN lattice constants, Å": [4.586, 4.586, 4.586], "r²SCAN bulk modulus, under a uniform stretch with no relaxation, GPa": 263, "supercell": "128 sites, about 13 Å or more from their images", "formation energy, eV per atom": {"r²SCAN": -1.94, "r²SCAN+rVV10": -2.03, "PBEsol": -1.94, "RPBE": -1.55}, "r²SCAN mean Bader charges, e": {"Zr": 1.96, "N": -1.96}}, "forms": {"as an interstitial": {"solution energy, eV": {"from P₂ gas": {"static": {"r²SCAN": 4.76, "r²SCAN+rVV10": 4.64, "PBEsol": 4.73, "RPBE": 4.87}, "with zero-point energies": {"r²SCAN": 4.83, "r²SCAN+rVV10": 4.7, "PBEsol": 4.79, "RPBE": 4.94}}, "from PH₃, leaving H₂": {"static": {"r²SCAN": 5.74, "r²SCAN+rVV10": 5.62, "PBEsol": 5.8, "RPBE": 5.68}, "with zero-point energies": {"r²SCAN": 5.59, "r²SCAN+rVV10": 5.46, "PBEsol": 5.65, "RPBE": 5.54}}}, "agreement": "r²SCAN, r²SCAN+rVV10, PBEsol and RPBE put the static solution energy from P₂ gas from 4.64 to 4.87 eV, a spread of 5% of r²SCAN's value.", "log₁₀ of the solubility in this form": {"under P₂": {"100 °C": {"r²SCAN": -69.5, "r²SCAN+rVV10": -67.8, "PBEsol": -69.0, "RPBE": -70.9}, "400 °C": {"r²SCAN": -40.5, "r²SCAN+rVV10": -39.6, "PBEsol": -40.3, "RPBE": -41.3}, "800 °C": {"r²SCAN": -27.1, "r²SCAN+rVV10": -26.5, "PBEsol": -26.9, "RPBE": -27.6}}, "under PH₃ and H₂": {"100 °C": {"r²SCAN": -75.8, "r²SCAN+rVV10": -74.1, "PBEsol": -76.6, "RPBE": -75.1}, "400 °C": {"r²SCAN": -41.6, "r²SCAN+rVV10": -40.7, "PBEsol": -42.1, "RPBE": -41.2}, "800 °C": {"r²SCAN": -25.6, "r²SCAN+rVV10": -25.0, "PBEsol": -25.9, "RPBE": -25.4}}}, "r²SCAN's lowest form": {"form": "The guest is on a site of N, 0.02 Å from its centre. An atom of N (1.7 Å from the guest) lies off the sites, or shares one.", "guest's nearest atoms' distances, Å": {"N": [1.7]}, "guest's Bader charge, e": -0.8, "guest's Bader volume, Å³": 15.5, "quanta of the guest's vibrations, meV": [55, 55, 68], "relaxation volume, Å³": 20.9, "strain energy of the fixed cell, eV": 0.23, "atoms around the guest (x y z from it, Å)": "N 0.98 -0.98 0.98; Zr -2.40 0.00 0.00; Zr 0.00 0.00 -2.40; Zr 0.00 2.40 0.00; Zr -0.05 -2.50 -0.05; Zr -0.05 0.05 2.50; Zr 2.50 0.05 -0.05; N -2.32 -0.02 -2.32; N -2.32 2.32 0.02; N 0.02 2.32 -2.32; N 0.01 2.31 2.35; N 0.01 -2.35 -2.31; N 2.35 2.31 0.01; N 2.35 -0.01 -2.31; N -2.31 -2.35 0.01; N -2.31 -0.01 2.35; N 2.47 0.13 2.47; N 2.47 -2.47 -0.13; N -0.13 -2.47 2.47"}}, "at the N vacancy": {"lone vacancy's formation energy, eV": {"r²SCAN": 3.48, "r²SCAN+rVV10": 3.66, "PBEsol": 3.41, "RPBE": 2.63}, "solution energy, with the making of the vacancy, eV": {"from P₂ gas": {"static": {"r²SCAN": 2.38, "r²SCAN+rVV10": 2.36, "PBEsol": 2.31, "RPBE": 2.05}, "with zero-point energies": {"r²SCAN": 2.44, "r²SCAN+rVV10": 2.42, "PBEsol": 2.38, "RPBE": 2.11}}, "from PH₃, leaving H₂": {"static": {"r²SCAN": 3.35, "r²SCAN+rVV10": 3.33, "PBEsol": 3.38, "RPBE": 2.85}, "with zero-point energies": {"r²SCAN": 3.2, "r²SCAN+rVV10": 3.18, "PBEsol": 3.24, "RPBE": 2.71}}}, "binding energy, eV": {"static": {"r²SCAN": 5.86, "r²SCAN+rVV10": 5.94, "PBEsol": 5.82, "RPBE": 5.46}, "with zero-point energies": {"r²SCAN": 5.86, "r²SCAN+rVV10": 5.94, "PBEsol": 5.82, "RPBE": 5.46}}, "agreement": "r²SCAN, r²SCAN+rVV10, PBEsol and RPBE put the static binding energy from 5.46 to 5.94 eV, a spread of 8% of r²SCAN's value.", "log₁₀ of the vacancies per host atom that would trap half of the guests": {"100 °C": {"r²SCAN": -78.6, "r²SCAN+rVV10": -79.7, "PBEsol": -78.1, "RPBE": -73.2}, "400 °C": {"r²SCAN": -43.3, "r²SCAN+rVV10": -43.9, "PBEsol": -43.0, "RPBE": -40.3}, "800 °C": {"r²SCAN": -27.0, "r²SCAN+rVV10": -27.3, "PBEsol": -26.8, "RPBE": -25.1}}, "in r²SCAN": {"form": "The guest is on a site of N, 0.0 Å from its centre.", "guest's nearest atoms' distances, Å": {"Zr": [2.43, 2.43, 2.43, 2.43, 2.43, 2.43]}, "guest's Bader charge, e": -1.81, "guest's Bader volume, Å³": 18.6, "quanta of the guest's vibrations, meV": [58, 58, 58], "relaxation volume, Å³": 12.4, "strain energy of the fixed cell, eV": 0.08, "atoms around the guest (x y z from it, Å)": "Zr -2.43 0.00 0.00; Zr 0.00 -2.43 0.00; Zr 0.00 0.00 2.43; Zr 0.00 0.00 -2.43; Zr 0.00 2.43 0.00; Zr 2.43 0.00 0.00; N 0.00 2.32 2.32; N 0.00 -2.32 -2.32; N 2.32 0.00 2.32; N 2.32 -2.32 0.00; N -2.32 0.00 -2.32; N -2.32 2.32 0.00; N 2.32 2.32 0.00; N 2.32 0.00 -2.32; N 0.00 2.32 -2.32; N -2.32 -2.32 0.00; N -2.32 0.00 2.32; N 0.00 -2.32 2.32"}}, "at the Zr vacancy": {"lone vacancy's formation energy, eV": {"r²SCAN": 2.6, "r²SCAN+rVV10": 2.85, "PBEsol": 3.43, "RPBE": 2.4}, "solution energy, with the making of the vacancy, eV": {"from P₂ gas": {"static": {"r²SCAN": 4.73, "r²SCAN+rVV10": 4.71, "PBEsol": 5.09, "RPBE": 4.82}, "with zero-point energies": {"r²SCAN": 4.77, "r²SCAN+rVV10": 4.74, "PBEsol": 5.12, "RPBE": 4.85}}, "from PH₃, leaving H₂": {"static": {"r²SCAN": 5.71, "r²SCAN+rVV10": 5.69, "PBEsol": 6.16, "RPBE": 5.62}, "with zero-point energies": {"r²SCAN": 5.53, "r²SCAN+rVV10": 5.51, "PBEsol": 5.99, "RPBE": 5.45}}}, "binding energy, eV": {"static": {"r²SCAN": 2.62, "r²SCAN+rVV10": 2.78, "PBEsol": 3.07, "RPBE": 2.46}, "with zero-point energies": {"r²SCAN": 2.65, "r²SCAN+rVV10": 2.81, "PBEsol": 3.09, "RPBE": 2.49}}, "agreement": "r²SCAN, r²SCAN+rVV10, PBEsol and RPBE put the static binding energy from 2.46 to 3.07 eV, a spread of 23% of r²SCAN's value.", "log₁₀ of the vacancies per host atom that would trap half of the guests": {"100 °C": {"r²SCAN": -36.2, "r²SCAN+rVV10": -38.3, "PBEsol": -42.2, "RPBE": -34.0}, "400 °C": {"r²SCAN": -20.4, "r²SCAN+rVV10": -21.5, "PBEsol": -23.7, "RPBE": -19.1}, "800 °C": {"r²SCAN": -13.0, "r²SCAN+rVV10": -13.8, "PBEsol": -15.1, "RPBE": -12.3}}, "in r²SCAN": {"form": "The guest lies 0.96 Å from the nearest site, which is one of Zr. Site with no atom of its own within 0.7 Å: Zr (1.0 Å from the guest).", "guest's nearest atoms' distances, Å": {"N": [1.72]}, "guest's Bader charge, e": -0.01, "guest's Bader volume, Å³": 15.8, "quanta of the guest's vibrations, meV": [32, 32, 58], "relaxation volume, Å³": 6.8, "strain energy of the fixed cell, eV": 0.02, "atoms around the guest (x y z from it, Å)": "N 0.00 1.72 0.00; Zr 0.00 1.27 2.27; Zr -2.27 1.27 0.00; Zr 2.27 1.27 0.00; Zr 0.00 1.27 -2.27; N 2.51 -1.06 0.00; N 0.00 -1.06 -2.51; N 0.00 -1.06 2.51; N -2.51 -1.06 0.00; N 0.00 -3.31 0.00; Zr 2.25 -0.96 2.25; Zr -2.25 -0.96 -2.25; Zr 2.25 -0.96 -2.25; Zr -2.25 -0.96 2.25"}}}, "run_times": ["a perfect crystal, relaxed in r²SCAN in VASP, 3 runs (2 atoms): 53 to 218 s each on 32 vCPUs (AMD EPYC).", "a perfect crystal, relaxed in PBEsol in VASP, 2 runs (2 atoms): 59 to 96 s each on 32 vCPUs (AMD EPYC).", "a perfect crystal, relaxed in RPBE in VASP, 2 runs (2 atoms): 71 to 82 s each on 32 vCPUs (AMD EPYC).", "a perfect crystal, relaxed in r²SCAN+rVV10 in VASP, 2 runs (2 atoms): 97 to 293 s each on 32 vCPUs (AMD EPYC, Intel Xeon).", "a reference gas, relaxed in r²SCAN in VASP, with its vibrations, 4 runs (2 to 4 atoms): 186 to 377 s each on 16 vCPUs (AMD EPYC).", "a reference gas, relaxed in PBEsol in VASP, with its vibrations, 4 runs (2 to 4 atoms): 65 to 195 s each on 16 vCPUs (AMD EPYC, Intel Xeon).", "a reference gas, relaxed in RPBE in VASP, with its vibrations, 4 runs (2 to 4 atoms): 90 to 185 s each on 16 vCPUs (AMD EPYC).", "a reference gas, relaxed in r²SCAN+rVV10 in VASP, with its vibrations, 4 runs (2 to 4 atoms): 446 to 1,448 s each on 16 vCPUs (AMD EPYC).", "single points in r²SCAN and r²SCAN+rVV10 in VASP, with Bader charges by critic2, and r²SCAN's levels on the fine mesh, 7 runs (127 to 129 atoms): 3,943 to 7,091 s each on 32 vCPUs (AMD EPYC, Intel Xeon).", "a PBEsol single point in VASP, on the coarse mesh, 7 runs (127 to 129 atoms): 847 to 1,409 s each on 16 vCPUs (AMD EPYC).", "a RPBE single point in VASP, on the coarse mesh, 7 runs (127 to 129 atoms): 791 to 1,520 s each on 16 vCPUs (AMD EPYC, Intel Xeon).", "a search for forms and paths with the learned potential PET-OMat-S 1.0, which only proposes structures (129 atoms): 1,369 s on 8 vCPUs (AMD EPYC).", "a search for forms and paths with the learned potential PET-MAD-S 1.6, which only proposes structures (129 atoms): 3,398 s on 8 vCPUs (Intel Xeon).", "the choice of the next runs, with any further paths from the learned potential PET-OMat-S 1.0, 4 runs: 4 to 9 s each on 4 vCPUs (AMD EPYC).", "a r²SCAN single point in VASP, to screen a proposed structure, 28 runs (128 to 129 atoms): 806 to 2,038 s each on 16 vCPUs (AMD EPYC, Intel Xeon).", "a r²SCAN relaxation in VASP, with the guest's force constants, 3 runs (128 to 129 atoms): 2,257 to 3,253 s each on 32 vCPUs (AMD EPYC, Intel Xeon).", "a r²SCAN search for a saddle in VASP, with the guest's force constants and a descent to its ends (129 atoms): 9,750 s on 32 vCPUs (AMD EPYC).", "PBEsol single points in VASP, with and without spin, 4 runs (128 to 129 atoms): 1,919 to 2,926 s each on 16 vCPUs (AMD EPYC).", "a search for single sites' forms with the learned potential PET-MAD-S 1.6, which only proposes structures, 2 runs (127 atoms): 425 to 513 s each on 4 vCPUs (AMD EPYC).", "a search for single sites' forms with the learned potential PET-OMat-S 1.0, which only proposes structures, 2 runs (127 atoms): 421 to 538 s each on 4 vCPUs (AMD EPYC).", "a r²SCAN relaxation in VASP, 2 runs (127 atoms): 2,337 to 2,758 s each on 32 vCPUs (AMD EPYC).", "a search for the guest's forms at a vacancy with the learned potential PET-OMat-S 1.0, which only proposes structures, 4 runs (128 atoms): 149 to 281 s each on 8 vCPUs (AMD EPYC).", "a search for the guest's forms at a vacancy with the learned potential PET-MAD-S 1.6, which only proposes structures, 2 runs (128 atoms): 198 to 235 s each on 8 vCPUs (AMD EPYC)."]}